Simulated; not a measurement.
{"formula": "Mn4Ni4GeSi3", "space_group": "Pm", "property": "plasma frequency and Fermi velocity", "method": {"name": "r²SCAN", "program": "The DFT code and BoltzTraP2 26.3.1", "known_error": "In our tests on 28 metals, its plasma frequencies missed the measured ones by 13% in the median and were mostly too high, most of all in the magnets Fe and FeSn, at 1.7 and 2.6 times the measured."}, "notes": ["BoltzTraP2 interpolated the bands from 1000 irreducible k-points. The sums over the Fermi surface are at 300 K, without spin–orbit coupling. The plasma frequency is Drude's, unscreened. All electrons are taken to have one mean free path λ, which isn't calculated. Correlations that make electrons heavier are left out.", "These are the figures of the magnetic order that is given, and can change much with that order.", "The remaining notes are on the crystal's structure and ground state.", "r²SCAN can give a metal moments that are too large, or that the real one lacks, and can choose the wrong order.", "r²SCAN's large moments on Mn made several metals' volumes over 5% too large in our tests."], "structure": {"cell": {"a": 5.989, "b": 3.556, "c": 6.903, "beta": 90.27}, "sites": [["Mn", "1a", 0, 0, 0], ["Mn", "1a", 0.4963, 0, 0.1529], ["Mn", "1b", 0.064, 0.5, 0.6497], ["Mn", "1b", 0.5504, 0.5, 0.4909], ["Ni", "1a", 0.3778, 0, 0.764], ["Ni", "1a", 0.888, 0, 0.3774], ["Ni", "1b", 0.1674, 0.5, 0.2625], ["Ni", "1b", 0.6619, 0.5, 0.8913], ["Ge", "1a", 0.7659, 0, 0.6938], ["Si", "1a", 0.2627, 0, 0.4505], ["Si", "1b", 0.2888, 0.5, 0.9538], ["Si", "1b", 0.7885, 0.5, 0.1959]], "relaxed_in": "r²SCAN", "starting_structure": "a guess, made by putting other elements into another crystal's structure, and relaxing or resizing it with learned potentials"}, "values": {"plasma_frequency_eV": 2.99, "rms_fermi_velocity_1e5_m_per_s": 3.72, "resistivity_times_mean_free_path_1e-16_ohm_m2": 25.9, "lowest_plasma_frequency_eV": 2.93, "highest_plasma_frequency_eV": 3.1, "resistivity_times_mean_free_path_along_best_axis_1e-16_ohm_m2": 24.3, "resistivity_times_mean_free_path_along_worst_axis_1e-16_ohm_m2": 28.4, "spin_polarisation_of_current_percent": 76}, "ground_state": {"method": "r²SCAN", "program": "dft", "energy_above_hull_meV_per_atom": 6, "magnetic_order": "ferromagnetic"}, "notes_on_the_results": {"notes": ["The plasma frequency is 3.10 eV along a, 2.94 along b and 2.93 along c, with a root mean square of 2.99.", "The resistivity times λ is 24.3 × 10⁻¹⁶ Ω m² at 3° from the normal to the bc plane, 25.4 along b and 28.4 at 3° from c, with a harmonic mean of 25.9.", "The mean plasma frequency is 2.81 eV for the majority spin and 1.03 eV for the minority spin, which add in squares. In these sums the two spins have 0.11 and 0.19 states per eV and atom, with root-mean-square velocities of 5.80 and 1.60 × 10⁵ m/s. With one relaxation time, the current's spin polarisation is 76%, in favour of the majority spin."]}, "run_times": {"this_property": ["r²SCAN single point with band energies, 7 runs (12 atoms, 600 k-points, spin-polarised): from 50 s (bands at 140 k-points) to 79 s (bands at 320 k-points) on 16 vCPUs (AMD EPYC), summing to 7.8 min.", "BoltzTraP2, band interpolation and Boltzmann transport, 3 runs (12 atoms): from 7 s (11 bands, 140 irreducible k-points) to 11 s (12 bands, 1,000 irreducible k-points) on 4 vCPUs (Intel Xeon), summing to 27 s.", "Together these used 2.1 vCPU-hours."]}}